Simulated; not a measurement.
{"subject": "Segregation of Sn to the (11-24)[1-100] symmetric tilt boundary of Ru (hcp)", "series": ["Guests at the (11-24)[1-100] symmetric tilt boundary of Ru (hcp), in which the guest changes", "Sn at the grain boundaries of Ru (hcp), in which the boundary changes", "Sn at the (11-24)[1-100] symmetric tilt boundary of hcp metals, in which the host changes"], "method": "Plane-wave PAW r²SCAN, at a cutoff of 450 eV, with no spin–orbit coupling, zero-point energy or entropy. The periodic cell has 120 sites and one guest for every 0.65 nm² of the boundary, 8.3 Å from its images. Its size is fixed, and its second boundary, whose atoms are held, is 12.9 Å away. The learned potential PET-MAD proposed forms at the boundary from 20 starts. r²SCAN relaxed 5 of those forms, mostly the likeliest to be lowest. The perfect crystal, in a cell of 96 sites, was searched likewise. The starts had the guest both on sites and in holes, and an atom that it replaces goes to the perfect crystal. A guest beside a vacancy wasn't tried, and a large one may lie lower there. Relaxations ran to 0.015 eV/Å, looser than the program's default, on 6 k-points with a Gaussian smearing of 0.25 eV. Each energy is a single point on 34 k-points, at a smearing of 0.15 eV, with a search for lower electronic states, extrapolated to no smearing. In those the program solves a few k-points and interpolates to the rest, which isn't its default, and the search's trials take a coarser mesh. The other cells' meshes are about as dense. The other methods are such single points on r²SCAN's lowest structures, scaled to their own volume of Ru: PBEsol (360 eV, lengths × 0.9954) and RPBE (360 eV, lengths × 1.0116). Neighbours are an element's atoms up to 1.25 times as far as its nearest. A segregation energy is a form's energy less that of the guest's lowest form in the perfect crystal, so a negative one means that the boundary binds it. Whether the guest would dissolve or precipitate isn't tested.", "known_errors": "In our tests on 14 cases in metals, twice the area moved the lowest segregation energy by 0.04 eV on average (6% of the mean size, and at most 0.20 eV), and the change in the work of separation by 0.05 eV on average (5% of the mean size, and at most 0.39 eV). Harder searches on other potentials found a form over 0.05 eV lower, in the bulk or at the boundary, in none of 40 random cases, and on the faces in 1 of 40.", "lab_check": "This sort missed its lab check, of segregation energies in metals. Differences between guests' enthalpies in one metal were off by 0.43 eV, or 139% of their measured size. The median of three of our higher-energy boundaries stood for a polycrystal. Ours is the lowest site's energy at 0 K, while a measurement is made hot, and averages over many sites.", "clean_boundary": {"method": "r²SCAN", "crystal": "hcp", "disorientation_deg": 76.47, "energy_J_m2": 1.985, "excess_volume_A": 0.33, "work_of_separation_J_m2": 5.03, "roomiest_hole_radius_A": 2.19, "roomiest_hole_radius_in_the_bulk_A": 1.89, "repeat_in_coincidence_cells": 1, "found_by": "A search of 1,062 trials on interatomic potentials, ranked by the learned PET-MAD, varied the grains' slide, the boundary's number of atoms and its repeat, at the crystal's composition. r²SCAN relaxed the lowest candidates, and this is the lowest of those that ended soundly, or the simplest that ties with it."}, "in_the_perfect_crystal": [{"form": "in place of Ru", "r²SCAN": {"site_without_the_guest": {"neighbours": "12 Ru at a mean 2.67 Å", "Voronoi_volume_A3": 13.5}, "guest_to_neighbours_A": {"Ru": [2.72, 2.72, 2.72, 2.72, 2.72, 2.72, 2.76, 2.76, 2.76, 2.76, 2.76, 2.77]}, "guest_Voronoi_volume_A3": 14.5, "largest_move_of_the_host_A": 0.08, "guest_Bader_charge_e": 0.64}}], "at_the_boundary": [{"form": "in place of Ru, on the plane (the roomiest site)", "such_places_per_nm2": 6.2, "r²SCAN": {"site_without_the_guest": {"neighbours": "12 Ru at a mean 2.77 Å", "Voronoi_volume_A3": 15.5}, "guest_to_neighbours_A": {"Ru": [2.79, 2.79, 2.81, 2.81, 2.83, 2.83, 2.84, 2.84, 2.86, 2.86, 2.86, 2.87]}, "guest_Voronoi_volume_A3": 16.7, "largest_move_of_the_host_A": 0.11, "guest_Bader_charge_e": 0.53, "segregation_energy_eV": -1.13}}, {"form": "in place of Ru, 1.8 Å from the plane", "such_places_per_nm2": 12.4, "r²SCAN": {"site_without_the_guest": {"neighbours": "11 Ru at a mean 2.68 Å", "Voronoi_volume_A3": 14.6}, "guest_to_neighbours_A": {"Ru": [2.66, 2.7, 2.73, 2.73, 2.74, 2.8, 2.8, 2.81, 2.9, 2.91, 2.94]}, "guest_Voronoi_volume_A3": 16.2, "largest_move_of_the_host_A": 0.18, "guest_Bader_charge_e": 0.61, "segregation_energy_eV": -0.59}}, {"form": "in place of Ru, 1.2 Å from the plane", "such_places_per_nm2": 12.4, "r²SCAN": {"site_without_the_guest": {"neighbours": "10 Ru at a mean 2.63 Å", "Voronoi_volume_A3": 14.0}, "guest_to_neighbours_A": {"Ru": [2.45, 2.61, 2.64, 2.66, 2.72, 2.73, 2.73, 2.8, 2.84, 2.88]}, "guest_Voronoi_volume_A3": 15.3, "largest_move_of_the_host_A": 0.13, "guest_Bader_charge_e": 0.58, "segregation_energy_eV": -0.57}}, {"form": "in place of Ru, 3.6 Å from the plane (the tightest site)", "such_places_per_nm2": 12.4, "r²SCAN": {"site_without_the_guest": {"neighbours": "12 Ru at a mean 2.67 Å", "Voronoi_volume_A3": 13.4}, "guest_to_neighbours_A": {"Ru": [2.62, 2.65, 2.68, 2.7, 2.71, 2.74, 2.75, 2.77, 2.78, 2.79, 2.84, 2.84]}, "guest_Voronoi_volume_A3": 14.5, "largest_move_of_the_host_A": 0.12, "guest_Bader_charge_e": 0.64, "segregation_energy_eV": -0.03}}, {"form": "in place of Ru, 2.6 Å from the plane", "such_places_per_nm2": 12.4, "r²SCAN": {"site_without_the_guest": {"neighbours": "12 Ru at a mean 2.68 Å", "Voronoi_volume_A3": 13.6}, "guest_to_neighbours_A": {"Ru": [2.62, 2.66, 2.72, 2.73, 2.73, 2.73, 2.74, 2.75, 2.78, 2.81, 2.83, 2.89]}, "guest_Voronoi_volume_A3": 14.6, "largest_move_of_the_host_A": 0.16, "guest_Bader_charge_e": 0.62, "segregation_energy_eV": 0.16}}], "lowest_form": {"segregation_energy_eV": {"r²SCAN": -1.13, "PBEsol": -1.18, "RPBE": -1.08}, "agreement": "The methods agree on the sign. In r²SCAN, PBEsol and RPBE the boundary binds the guest. They span 0.10 eV, or 8% of the largest."}, "cohesion": {"method": "The cell is parted at the weakest cut that was found for the clean boundary (others may be as weak) by 13 Å of vacuum, with a dipole correction, and relaxed. The change in the work of separation is the guest's energy on the faces less that in its lowest form at the boundary (Rice and Wang's measure), so a positive one strengthens it and a negative one embrittles it. This is ideal brittle parting, with no plasticity, and it matters only as far as the guest gathers there. r²SCAN relaxed 2 of the potential's forms on the faces. Some places that would also draw an added Ru atom out of the perfect crystal aren't counted for an added guest.", "lab_check": "This sort passed its lab check, of the sign of a guest's effect on cohesion in metals. Most of those measurements are loose, and the size of the change is unchecked.", "doubts": ["Some of these results are doubtful; see the notes after them."], "with_the_guest_in_its_lowest_form_on_or_just_under_either_face": {"form": "1.1 Å beyond the outermost plane of a face, with one Ru site left empty on the other face", "r²SCAN": {"site_without_the_guest": {"neighbours": "6 Ru at a mean 2.60 Å"}, "guest_to_neighbours_A": {"Ru": [2.76, 2.77, 2.78, 2.82, 2.82, 2.85]}, "largest_move_of_the_host_A": 0.08, "guest_Bader_charge_e": 0.22, "change_in_work_function_eV": 0.18, "segregation_energy_eV": -3.16}, "change_in_work_of_separation_eV_per_guest": {"r²SCAN": -2.03, "PBEsol": -2.2, "RPBE": -2.02}, "at_this_coverage": {"r²SCAN": {"J_m2": -0.5, "percent_of_the_clean_work": -10.0}}, "agreement": "The methods agree on the sign. In r²SCAN, PBEsol and RPBE it lowers the work of separation of the boundary. They span 0.18 eV, or 8% of the largest."}, "with_the_guest_left_where_that_cut_finds_it": "the same form", "notes_on_the_results": {"doubts": ["In r²SCAN, on the faces, the cell without the guest is magnetic, which may be an artefact."]}}, "structure": {"about": "The lowest form at the boundary, relaxed in r²SCAN, in Å, from the guest outwards. The boundary is normal to z.", "cell": [[4.684, -6.886, 0.0], [4.684, 6.886, 0.0], [0.0, 0.0, 25.767]], "atoms": "Sn 0.00 0.00 0.00; Ru 0.03 -2.08 1.86; Ru 0.03 -2.08 -1.86; Ru -1.53 1.42 -1.88; Ru -1.53 1.42 1.88; Ru -2.36 -1.04 1.17; Ru -2.36 -1.04 -1.17; Ru 0.82 0.33 -2.70; Ru 0.82 0.33 2.70; Ru 2.41 -1.01 -1.17; Ru 2.41 -1.01 1.17; Ru 0.82 2.48 -1.17; Ru 0.82 2.48 1.17; Ru -1.53 3.42 0.00; Ru -1.51 -3.48 0.00; Ru 3.18 1.42 -1.80; Ru 3.18 1.42 1.80; Ru -1.49 -0.73 3.57; Ru -1.49 -0.73 -3.57; Ru 0.02 2.70 3.58; Ru 0.01 2.70 -3.58; Ru -4.66 -0.01 0.00; Ru -2.26 -3.13 2.64; Ru -2.27 -3.13 -2.64; Ru 0.83 -4.46 1.16; Ru 0.83 -4.46 -1.16; Ru -3.90 0.32 2.64; Ru -3.90 0.32 -2.64; Ru 2.40 -3.13 2.63; Ru 2.40 -3.13 -2.63; Ru 0.82 -1.80 4.36; Ru 0.82 -1.80 -4.37; Ru 3.19 -0.74 -3.58; Ru 3.20 -0.74 3.58; Ru 0.00 4.87 -1.79; Ru 0.00 4.87 1.79; Ru -2.30 1.64 4.37; Ru -2.31 1.64 -4.37; Ru 2.39 1.64 -4.36; Ru 2.39 1.64 4.36; Ru 0.05 0.58 5.22; Ru 0.04 0.58 -5.22; Ru 0.01 -4.17 3.56; Ru 0.01 -4.17 -3.57; Ru -1.53 -2.86 5.21; Ru -1.53 -2.86 -5.21; Ru -2.30 -0.49 6.02; Ru -2.30 -0.49 -6.02; Ru 2.38 -0.49 -6.03; Ru 2.38 -0.49 6.03; Ru 0.82 5.08 -4.35; Ru 0.82 5.08 4.35; Ru -1.53 4.02 5.20; Ru -1.53 4.02 -5.21; Ru 0.83 2.95 6.03; Ru 0.83 2.95 -6.03; Ru 0.04 -1.54 6.89; Ru 0.04 -1.54 -6.89; Ru 0.82 -3.93 6.03; Ru 0.82 -3.94 -6.03; Ru -1.51 1.90 6.88; Ru -1.51 1.90 -6.88; Ru 0.82 0.84 7.71; Ru 0.82 0.84 -7.71; Ru 3.17 1.91 6.89; Ru 3.17 1.90 -6.89; Ru 0.05 -6.31 5.21; Ru 0.05 -6.31 -5.21; Ru -2.29 -2.61 7.71; Ru -2.29 -2.61 -7.71; Ru 2.39 -2.61 -7.71; Ru 2.39 -2.61 7.71; Ru -3.87 0.83 -7.71; Ru -3.87 0.83 7.71; Ru -1.52 -0.22 8.56; Ru -1.52 -0.22 -8.56; Ru 0.04 5.34 6.88; Ru 0.04 5.34 -6.88; Ru 3.17 -0.22 8.56; Ru 3.16 -0.22 -8.56; Ru 0.04 3.22 8.56; Ru 0.04 3.22 -8.56; Ru 0.04 -3.67 8.56; Ru 0.04 -3.67 -8.56; Ru 0.86 -1.29 9.33; Ru 0.86 -1.29 -9.33; Ru -2.34 2.16 9.33; Ru -2.34 2.16 -9.33; Ru 2.35 2.16 9.33; Ru 2.35 2.16 -9.33; Ru 0.07 1.10 10.27; Ru 0.07 1.10 -10.27; Ru -1.55 -2.35 10.27; Ru -1.55 -2.34 -10.27; Ru 0.86 5.60 9.33; Ru 0.86 5.60 -9.33; Ru -1.55 4.54 10.27; Ru -1.55 4.54 -10.27; Ru -2.32 -0.01 11.10; Ru -2.32 -0.01 -11.10; Ru 2.37 -0.01 11.10; Ru 2.37 -0.01 -11.10; Ru 0.84 3.43 11.10; Ru 0.84 3.43 -11.10; Ru 0.84 -3.45 11.10; Ru 0.84 -3.45 -11.10; Ru 0.04 -1.03 11.72; Ru 0.04 -1.03 -11.72; Ru 0.07 -5.79 10.27; Ru 0.07 -5.79 -10.27; Ru -1.52 2.42 11.72; Ru -1.52 2.42 -11.72; Ru -1.52 -4.47 11.72; Ru -1.52 -4.47 -11.72; Ru 0.83 1.42 12.88; Ru 0.04 5.86 11.72; Ru 0.04 5.86 -11.72; Ru -2.31 -2.02 12.88; Ru 2.38 -2.02 12.88; Ru 0.83 -5.46 12.88"}, "run_times": ["relaxations with the learned potential PET-MAD, which propose the guest's sites, 3 runs (96 to 120 atoms): 73 to 149 s each on 16 vCPUs (AMD EPYC, Intel Xeon).", "r²SCAN relaxation, 11 runs (96 to 120 atoms): 79 to 937 s each on 8 vCPUs (AMD EPYC, Intel Xeon).", "r²SCAN single point, with a search for lower electronic states, in the DFT code, 2 runs (96 atoms): 659 to 1,020 s each on 8 vCPUs (AMD EPYC).", "PBEsol stresses of the perfect crystal, for its lattice, in the DFT code (2 atoms): 13 s on 16 vCPUs (AMD EPYC).", "PBEsol single point, with a search for lower electronic states, in the DFT code, 2 runs (96 atoms): 295 to 375 s each on 8 vCPUs (AMD EPYC).", "RPBE stresses of the perfect crystal, for its lattice, in the DFT code (2 atoms): 13 s on 16 vCPUs (AMD EPYC).", "RPBE single point, with a search for lower electronic states, in the DFT code, 2 runs (96 atoms): 255 to 399 s each on 8 vCPUs (AMD EPYC).", "r²SCAN single point, with a search for lower electronic states, in the DFT code, 2 runs (120 atoms): 40 to 103 s each on one H200.", "r²SCAN single point, with a search for lower electronic states, in the DFT code, 5 runs (120 atoms): 605 to 1,361 s each on 16 vCPUs (AMD EPYC, Intel Xeon, Intel Xeon 6975P-C).", "PBEsol single point, with a search for lower electronic states, in the DFT code, 2 runs (120 atoms): 270 to 293 s each on 16 vCPUs (AMD EPYC).", "RPBE single point, with a search for lower electronic states, in the DFT code, 2 runs (120 atoms): 336 to 363 s each on 16 vCPUs (AMD EPYC).", "r²SCAN relaxation, 3 runs (120 atoms): 535 to 1,718 s each on 16 vCPUs (AMD EPYC, Intel Xeon).", "r²SCAN relaxation, 3 runs (120 atoms): 25 to 102 s each on one H100.", "r²SCAN single point, with a search for lower electronic states, in the DFT code, 4 runs (120 atoms): 116 to 181 s each on one H100.", "PBEsol single point, with a search for lower electronic states, in the DFT code (120 atoms): 32 s on one H100.", "PBEsol single point, with a search for lower electronic states, in the DFT code (120 atoms): 29 s on one H200.", "RPBE single point, with a search for lower electronic states, in the DFT code (120 atoms): 37 s on one H100.", "RPBE single point, with a search for lower electronic states, in the DFT code (120 atoms): 47 s on one H200."]}